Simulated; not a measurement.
{"material": "P4₂/mnm GeO₂(110) on Fdd2 Ba₃P₄(110)", "family": "junctions of semiconductors and insulators", "design": {"substrate": "Ba3P4", "film": "GeO2", "fit": 1}, "method": "One abrupt interface between two stoichiometric slabs in vacuum, at 0 K, with the film strained to the substrate. Indices are on the axes of each space group's standard setting. Each crystal was relaxed beforehand in r²SCAN+rVV10 in VASP. The learned potential PET-MAD ranked its faces and endings, and with D3 chose the arrangement, and but for magnetic metals and some other magnets set the film's thinning and inner displacements and each slab's far face, which DFT holds as they are. r²SCAN+rVV10 in our DFT code (PAW, 480 eV, dipole correction) relaxed up to 6 Å on each side of the interface, and the same atoms of each slab alone, for up to three pairs of endings. The values are those of the pair with the highest work of separation less the cost of its two cuts, which is the potential's less what the bare slabs gain in DFT. That pair's bare substrate is then looked up in a table, made once beforehand, of the slabs that this library's calculations relaxed for the same cut of that face. The lowest in the same cell and on the same k-mesh is taken, unless one on another mesh, or in a smaller cell that tiles this one, is clearly lower. Any with more paired anions is passed over. The table's slab is run as it stands, in this cell and on this k-mesh, and here it's 0.07 J/m² lower than the search's own. So the work of separation, the substrate's bare levels and the dipole are that slab's. The bare film is the search's own, and may not be its lowest. The field that carries the joined cell's band edges to the interface is still fitted with the search's own slab. Band edges are those of the unstrained bulk crystals in HSE06, plus any spin–orbit shift, lined up by the atoms' potentials in each slab's middle, and followed to the interface along any field there. The spin–orbit shifts of Ba₃P₄ and GeO₂ are from r²SCAN in VASP.", "check_against_measurements": {"summary": "The valence offsets were compared with published measurements on 103 pairs, whatever face was measured, and the conduction offsets on 40, many of them derived from measured gaps. They were 0.91 and 0.93 eV off (root mean square). Half of the valence offsets were within 0.38 eV, but 19 missed by over 1 eV, and the worst by 3.9 eV. Sorted afterwards, those with a face that is said to be made neutral by a partly filled plane, or with a warning of a field, did no better than predicting no change, and those with a gap of over 6 eV were about 1.2 eV off. The work and the dipole are unchecked. About a fifth of the library was added after this comparison: most of its magnets, ordered alloys and semimetals, every crystal of over 24 atoms, and those with Pr, Nd or a noble gas.", "properties": {"valence offset": {"bar": "missed, with a mean error in a change of 0.92 eV, against a bar of 0.35 and 1.76 for predicting no change", "least_change_taken_as_resolved": "0.95 eV"}, "conduction offset": {"bar": "missed, with a mean error in a change of 0.70 eV, against a bar of 0.35 and 1.42 for predicting no change", "least_change_taken_as_resolved": "0.95 eV"}}}, "known_limit": "Our DFT code often warns that a k-mesh, which is shifted off Γ, lacks the crystal's symmetry. For 107 bulk crystals with that warning, the HSE06 gaps were within 0.1 eV of VASP's. Its effect on the slabs is untested.", "warnings": ["Nothing tests how far the two crystals would react in time, or whether this interface could be grown. Other faces, endings or oxygen contents can give very different values."], "caution": "Some of these results are doubtful; see the notes after them.", "substrate": {"formula": "Ba3P4", "space_group": "Fdd2", "lattice_lengths_A": [14.824, 18.217, 6.184], "face": "(110)", "cells_in_the_ending": 1, "outer_planes_before_relaxing": "P, Ba₂ at 0.7 Å, P₃ at 1.8 Å, Ba₂ at 2.6 Å", "on_the_relaxed_bare_face": "each element's outermost atom lies at a depth of 0.0 Å for Ba and 0.7 Å for P", "hse06_gap_eV": 1.07, "r2scan_rvv10_gap_without_spin_orbit_coupling_eV": 0.64, "spin_orbit_coupling_included": true, "bare_ionisation_energy_eV": 2.6, "bare_electron_affinity_eV": 1.53}, "film": {"formula": "GeO2", "space_group": "P4_2/mnm", "lattice_lengths_A": [4.4, 4.4, 2.875], "face": "(110)", "cells_in_the_ending": 1, "outer_planes_before_relaxing": "O, Ge₂O₂ at 1.2 Å, O at 2.4 Å", "on_the_relaxed_bare_face": "each element's outermost atom lies at a depth of 0.0 Å for O and 1.1 Å for Ge", "note": "The lattice lengths are the unstrained crystal's, and the bare levels the strained film's.", "hse06_gap_eV": 3.75, "r2scan_rvv10_gap_without_spin_orbit_coupling_eV": 2.51, "spin_orbit_coupling_included": true, "bare_ionisation_energy_eV": 9.33, "bare_electron_affinity_eV": 5.58}, "fit": "4 cells of GeO₂(110) on 1 of Ba₃P₄(110), with [1-10] along [001], in 72.6 Å² and 200 atoms; the film is strained by +2.1% and −0.6% in the plane and −0.5% along its normal", "values": {"valence_offset_eV": -3.44, "conduction_offset_eV": -0.76, "work_of_separation_J_per_m2": 1.03, "shortest_distance_across_A": 2.59, "interface_dipole_eV": 3.29, "alignment": "staggered (type II), with the lower conduction edge in GeO₂ and the higher valence edge in Ba₃P₄"}, "standard_errors": {"valence_offset_eV": 0.2, "conduction_offset_eV": 0.2, "interface_dipole_eV": 0.2}, "definitions": {"valence_offset_eV": "The film's valence edge less the substrate's.", "conduction_offset_eV": "The film's conduction edge less the substrate's.", "work_of_separation_J_per_m2": "The energy to part the interface into two relaxed slabs, with the film still strained.", "shortest_distance_across_A": "The shortest distance between an atom of the substrate and one of the film.", "interface_dipole_eV": "How far joining raises the film's levels against the substrate's, from where a common vacuum level puts them.", "standard_errors": "Rough allowances for tied endings, a field in a slab, charge in r²SCAN's bands or a semimetal's gap on the k-mesh. They aren't statistical, and leave out the method's own error."}, "search": ["the learned potential PET-MAD, with D3's dispersion, relaxed 32 placings, and has a work of separation of 1.19 J/m² for this one, against its own bare slabs", "Ba₃P₄ ends, before relaxing and in one cell of its face, in P, Ba₂ at 0.7 Å, P₃ at 1.8 Å, Ba₂ at 2.6 Å", "GeO₂ ends, before relaxing and in one cell of its face, in O, Ge₂O₂ at 1.2 Å, O at 2.4 Å"], "other_endings": [], "bonding": "shortest distance across 2.59 Å (Ge–P, the film's atom first); contacts within 1.17 times their covalent radii and 0.7 Å of both atoms' shortest: Ge–P 1.4 per nm² at 2.59 Å, O–Ba 11.0 per nm² at 2.66–3.08 Å", "structure": {"cell_A": [[6.184, 0.0, 0.0], [0.0, 11.743, 0.0], [0.0, 0.0, 56.0]], "symbols": "P Ba Ba P P P Ba Ba P P P Ba Ba P P Ba Ba P P P Ba Ba P P P Ba Ba P P Ba Ba P P P Ba Ba P P P Ba Ba P P Ba Ba P P P Ba Ba P P P Ba Ba P O Ge Ge O O O O Ge Ge O O O O Ge Ge O O O O Ge Ge O O O O Ge Ge O O O O Ge Ge O O O O Ge Ge O O O O Ge Ge O O O O Ge Ge O O O O Ge Ge O O O O Ge Ge O O O O Ge Ge O O O O Ge Ge O O O O Ge Ge O O O O Ge Ge O O O O Ge Ge O O O O Ge Ge O O O O Ge Ge O O O O Ge Ge O O O O Ge Ge O O O O Ge Ge O O O O Ge Ge O O O O Ge Ge O O O O Ge Ge O O O", "substrate_atoms": 56, "positions_from_the_learned_potential_A": [[0.3, 8.52, 7.33], [0.13, 11.53, 8.04], [1.53, 5.77, 8.06], [1.63, 8.86, 9.03], [4.81, 4.76, 9.01], [6.12, 2.97, 8.96], [3.1, 2.47, 10.21], [4.67, 8.11, 9.86], [6.15, 1.51, 10.75], [4.7, 11.54, 10.69], [1.53, 7.47, 10.88], [1.6, 10.56, 11.83], [0.04, 4.65, 11.93], [0.13, 7.81, 12.58], [3.22, 3.84, 13.05], [3.15, 7.02, 13.69], [4.69, 1.05, 13.81], [4.6, 4.17, 14.76], [1.68, 0.13, 14.81], [3.05, 10.13, 14.83], [0.0, 9.36, 15.69], [1.55, 3.48, 15.69], [3.05, 8.58, 16.55], [1.68, 6.84, 16.57], [4.6, 2.8, 16.62], [4.69, 5.92, 17.57], [3.15, 11.69, 17.69], [3.22, 3.13, 18.33], [0.13, 10.9, 18.8], [0.05, 2.34, 19.44], [1.6, 8.11, 19.56], [1.51, 11.23, 20.51], [4.77, 7.19, 20.56], [6.15, 5.45, 20.58], [3.1, 4.68, 21.44], [4.64, 10.55, 21.44], [6.15, 3.91, 22.3], [4.77, 2.16, 22.32], [1.51, 9.87, 22.37], [1.6, 1.24, 23.32], [0.05, 7.02, 23.44], [0.13, 10.2, 24.08], [3.18, 6.3, 24.54], [3.25, 9.58, 25.13], [4.62, 3.44, 25.37], [4.59, 6.61, 26.22], [1.39, 2.46, 26.27], [3.0, 0.92, 26.5], [6.18, 0.18, 28.21], [1.51, 6.24, 27.24], [3.07, 11.06, 28.08], [1.84, 9.31, 27.84], [4.7, 5.27, 28.09], [4.95, 8.47, 29.0], [2.37, 2.89, 29.17], [3.3, 5.8, 29.74], [3.48, 7.33, 48.67], [0.39, 7.33, 47.3], [3.49, 8.8, 47.61], [5.43, 8.8, 47.59], [1.54, 8.8, 47.58], [3.49, 7.33, 46.24], [0.39, 7.33, 45.51], [3.49, 7.33, 44.38], [0.39, 8.8, 44.27], [2.27, 8.8, 44.33], [4.7, 8.8, 44.32], [0.39, 7.33, 43.13], [3.48, 7.33, 42.44], [0.39, 7.33, 41.24], [3.49, 8.8, 41.24], [5.38, 8.79, 41.24], [1.6, 8.8, 41.23], [3.49, 7.33, 40.03], [0.39, 7.33, 39.35], [3.49, 7.33, 38.14], [0.39, 8.8, 38.14], [2.28, 8.79, 38.14], [4.69, 8.8, 38.14], [0.39, 7.33, 36.94], [3.48, 7.33, 36.25], [0.4, 7.34, 35.04], [3.49, 8.78, 35.1], [5.37, 8.82, 35.04], [1.61, 8.82, 35.04], [3.49, 7.39, 33.82], [0.4, 7.4, 33.16], [3.48, 7.28, 31.94], [0.42, 8.82, 31.89], [2.31, 8.87, 31.78], [4.64, 8.88, 31.74], [0.35, 7.33, 30.75], [3.48, 10.27, 48.67], [0.39, 10.27, 47.3], [3.49, 11.73, 47.61], [5.43, 11.73, 47.59], [1.54, 11.73, 47.58], [3.49, 10.26, 46.24], [0.39, 10.27, 45.51], [3.49, 10.26, 44.38], [0.39, 11.73, 44.27], [2.27, 11.73, 44.33], [4.7, 11.73, 44.32], [0.39, 10.27, 43.13], [3.48, 10.27, 42.44], [0.39, 10.26, 41.24], [3.49, 11.73, 41.24], [5.38, 11.73, 41.24], [1.6, 11.74, 41.23], [3.49, 10.27, 40.03], [0.39, 10.27, 39.35], [3.49, 10.26, 38.14], [0.39, 11.73, 38.14], [2.28, 11.73, 38.14], [4.69, 11.74, 38.14], [0.39, 10.27, 36.94], [3.48, 10.27, 36.25], [0.39, 10.27, 35.05], [3.49, 11.73, 35.15], [5.37, 11.73, 35.03], [1.6, 11.74, 35.02], [3.49, 10.29, 33.88], [0.39, 10.29, 33.12], [3.46, 10.27, 32.12], [0.38, 11.73, 31.82], [2.31, 11.74, 31.8], [4.62, 0.01, 31.75], [0.32, 10.3, 30.65], [3.48, 1.46, 48.67], [0.39, 1.46, 47.3], [3.49, 2.93, 47.61], [5.43, 2.93, 47.59], [1.54, 2.93, 47.58], [3.49, 1.46, 46.24], [0.39, 1.46, 45.51], [3.49, 1.46, 44.38], [0.39, 2.93, 44.27], [2.27, 2.93, 44.33], [4.7, 2.93, 44.32], [0.39, 1.46, 43.13], [3.48, 1.46, 42.44], [0.39, 1.46, 41.24], [3.49, 2.93, 41.24], [5.38, 2.92, 41.24], [1.6, 2.93, 41.23], [3.49, 1.46, 40.03], [0.39, 1.46, 39.35], [3.49, 1.46, 38.14], [0.39, 2.93, 38.14], [2.28, 2.92, 38.14], [4.69, 2.93, 38.14], [0.39, 1.46, 36.94], [3.48, 1.46, 36.25], [0.39, 1.45, 35.06], [3.48, 2.94, 35.12], [5.36, 2.9, 35.05], [1.6, 2.9, 35.03], [3.5, 1.44, 33.9], [0.35, 1.43, 33.09], [3.49, 1.44, 32.16], [0.35, 2.91, 31.89], [2.31, 2.84, 31.83], [4.63, 2.85, 31.71], [0.42, 1.45, 30.61], [3.48, 4.39, 48.67], [0.39, 4.39, 47.3], [3.49, 5.86, 47.61], [5.43, 5.86, 47.59], [1.54, 5.86, 47.58], [3.49, 4.39, 46.24], [0.39, 4.39, 45.51], [3.49, 4.39, 44.38], [0.39, 5.86, 44.27], [2.27, 5.86, 44.33], [4.7, 5.86, 44.32], [0.39, 4.39, 43.13], [3.48, 4.39, 42.44], [0.39, 4.39, 41.24], [3.49, 5.86, 41.24], [5.38, 5.86, 41.24], [1.6, 5.87, 41.23], [3.49, 4.39, 40.03], [0.39, 4.39, 39.35], [3.49, 4.39, 38.14], [0.39, 5.86, 38.14], [2.28, 5.86, 38.14], [4.69, 5.87, 38.14], [0.39, 4.39, 36.94], [3.48, 4.39, 36.25], [0.39, 4.38, 35.05], [3.49, 5.86, 35.04], [5.37, 5.86, 35.03], [1.61, 5.86, 35.02], [3.49, 4.32, 33.83], [0.37, 4.32, 33.17], [3.51, 4.45, 31.97], [0.39, 5.85, 31.91], [2.25, 5.86, 32.14], [4.73, 5.85, 32.18], [0.45, 4.35, 30.74]], "relaxed_positions_A": [[0.3, 8.52, 7.33], [0.13, 11.53, 8.04], [1.53, 5.77, 8.06], [1.63, 8.86, 9.03], [4.81, 4.76, 9.01], [6.12, 2.97, 8.96], [3.1, 2.47, 10.21], [4.67, 8.11, 9.86], [6.15, 1.51, 10.75], [4.7, 11.54, 10.69], [1.53, 7.47, 10.88], [1.6, 10.56, 11.83], [0.04, 4.65, 11.93], [0.13, 7.81, 12.58], [3.22, 3.84, 13.05], [3.15, 7.02, 13.69], [4.69, 1.05, 13.81], [4.6, 4.17, 14.76], [1.68, 0.13, 14.81], [3.05, 10.13, 14.83], [0.0, 9.36, 15.69], [1.55, 3.48, 15.69], [3.05, 8.58, 16.55], [1.68, 6.84, 16.57], [4.6, 2.8, 16.62], [4.69, 5.92, 17.57], [3.15, 11.69, 17.69], [3.22, 3.13, 18.33], [0.13, 10.9, 18.8], [0.05, 2.34, 19.44], [1.6, 8.11, 19.56], [1.51, 11.23, 20.51], [4.77, 7.19, 20.56], [6.15, 5.45, 20.58], [3.1, 4.68, 21.44], [4.64, 10.55, 21.44], [6.15, 3.91, 22.3], [4.77, 2.16, 22.32], [1.51, 9.87, 22.37], [1.6, 1.24, 23.32], [0.05, 7.02, 23.44], [0.13, 10.2, 24.08], [3.2, 6.32, 24.55], [3.22, 9.6, 25.15], [4.65, 3.45, 25.33], [4.6, 6.58, 26.23], [1.47, 2.49, 26.29], [3.08, 0.92, 26.46], [6.21, 0.19, 28.11], [1.5, 6.21, 27.23], [3.07, 11.13, 28.14], [1.88, 9.31, 27.93], [4.71, 5.28, 28.12], [4.95, 8.5, 28.97], [2.5, 2.76, 29.13], [3.28, 5.75, 29.72], [3.47, 7.32, 48.67], [0.38, 7.32, 47.3], [3.47, 8.78, 47.62], [5.42, 8.78, 47.59], [1.53, 8.78, 47.59], [3.47, 7.31, 46.24], [0.38, 7.32, 45.51], [3.47, 7.31, 44.38], [0.38, 8.78, 44.28], [2.25, 8.78, 44.33], [4.69, 8.78, 44.33], [0.38, 7.32, 43.13], [3.47, 7.32, 42.44], [0.38, 7.31, 41.24], [3.47, 8.78, 41.24], [5.36, 8.78, 41.24], [1.58, 8.79, 41.24], [3.47, 7.32, 40.04], [0.38, 7.32, 39.35], [3.47, 7.31, 38.15], [0.38, 8.78, 38.15], [2.27, 8.78, 38.15], [4.68, 8.79, 38.14], [0.38, 7.32, 36.94], [3.47, 7.32, 36.25], [0.38, 7.32, 35.02], [3.48, 8.76, 35.09], [5.36, 8.8, 35.07], [1.6, 8.8, 35.06], [3.48, 7.37, 33.83], [0.38, 7.38, 33.17], [3.46, 7.26, 31.92], [0.41, 8.8, 31.89], [2.29, 8.84, 31.82], [4.63, 8.85, 31.77], [0.34, 7.31, 30.75], [3.47, 10.25, 48.67], [0.38, 10.25, 47.3], [3.47, 11.72, 47.62], [5.42, 11.72, 47.59], [1.53, 11.72, 47.59], [3.47, 10.25, 46.24], [0.38, 10.25, 45.51], [3.47, 10.25, 44.38], [0.38, 11.72, 44.28], [2.25, 11.72, 44.33], [4.69, 11.72, 44.33], [0.38, 10.25, 43.13], [3.47, 10.25, 42.44], [0.38, 10.25, 41.24], [3.47, 11.72, 41.24], [5.36, 11.71, 41.24], [1.58, 11.72, 41.24], [3.47, 10.25, 40.04], [0.38, 10.25, 39.35], [3.47, 10.25, 38.15], [0.38, 11.72, 38.15], [2.27, 11.71, 38.15], [4.68, 11.72, 38.14], [0.38, 10.25, 36.94], [3.47, 10.25, 36.25], [0.38, 10.25, 35.03], [3.48, 11.72, 35.13], [5.36, 11.72, 35.05], [1.59, 11.72, 35.03], [3.48, 10.27, 33.89], [0.37, 10.28, 33.13], [3.44, 10.25, 32.11], [0.37, 11.72, 31.81], [2.29, 11.72, 31.85], [4.61, -0.02, 31.8], [0.31, 10.27, 30.68], [3.47, 1.45, 48.67], [0.38, 1.44, 47.3], [3.47, 2.91, 47.62], [5.42, 2.91, 47.59], [1.53, 2.91, 47.59], [3.47, 1.44, 46.24], [0.38, 1.44, 45.51], [3.47, 1.44, 44.38], [0.38, 2.91, 44.28], [2.25, 2.91, 44.33], [4.69, 2.91, 44.33], [0.38, 1.44, 43.13], [3.47, 1.44, 42.44], [0.38, 1.44, 41.24], [3.47, 2.91, 41.24], [5.36, 2.91, 41.24], [1.58, 2.92, 41.24], [3.47, 1.44, 40.04], [0.38, 1.44, 39.35], [3.47, 1.44, 38.15], [0.38, 2.91, 38.15], [2.27, 2.91, 38.15], [4.68, 2.92, 38.14], [0.38, 1.44, 36.94], [3.47, 1.44, 36.25], [0.38, 1.44, 35.03], [3.47, 2.93, 35.1], [5.35, 2.89, 35.07], [1.59, 2.89, 35.05], [3.49, 1.43, 33.9], [0.35, 1.43, 33.11], [3.47, 1.42, 32.15], [0.35, 2.9, 31.86], [2.29, 2.84, 31.85], [4.62, 2.84, 31.75], [0.41, 1.43, 30.62], [3.47, 4.38, 48.67], [0.38, 4.38, 47.3], [3.47, 5.85, 47.62], [5.42, 5.85, 47.59], [1.53, 5.85, 47.59], [3.47, 4.38, 46.24], [0.38, 4.38, 45.51], [3.47, 4.38, 44.38], [0.38, 5.85, 44.28], [2.25, 5.85, 44.33], [4.69, 5.85, 44.33], [0.38, 4.38, 43.13], [3.47, 4.38, 42.44], [0.38, 4.38, 41.24], [3.47, 5.85, 41.24], [5.36, 5.84, 41.24], [1.58, 5.85, 41.24], [3.47, 4.38, 40.04], [0.38, 4.38, 39.35], [3.47, 4.38, 38.15], [0.38, 5.85, 38.15], [2.27, 5.84, 38.15], [4.68, 5.85, 38.14], [0.38, 4.38, 36.94], [3.47, 4.38, 36.25], [0.38, 4.37, 35.03], [3.48, 5.85, 35.02], [5.36, 5.85, 35.05], [1.59, 5.84, 35.04], [3.48, 4.32, 33.84], [0.36, 4.3, 33.17], [3.49, 4.44, 31.94], [0.38, 5.83, 31.88], [2.22, 5.85, 32.19], [4.73, 5.83, 32.19], [0.43, 4.34, 30.74]], "largest_force_eV_per_A": 0.107}, "notes_on_the_results": {"warnings": ["The slab of Ba₃P₄ carries a field, by which its levels are put 0.21 eV higher at the interface than in its middle. The values are less sure for that.", "In r²SCAN's narrower gaps the two crystals' bands overlap, so charge that passes between them may make the offsets too small.", "Alone, the slab of Ba₃P₄ has rearranged, moving an atom of P by 3.2 Å. Its bare levels are that slab's, and the work is measured against it.", "The method joins the film to the table's slab again only where under 0.5 J/m² of work is left, so this joined cell is the search's own, and may not be the lowest. A lower one would have a higher work, and could have another line-up and dipole.", "The comparison with measurements had each search's own bare slabs and joined cell, so it doesn't test a work that is found this way."]}, "run_times": ["structure search with the learned potential PET-MAD and D3 (200 atoms): 740 s on 16 vCPUs (Intel Xeon).", "r²SCAN+rVV10 potentials and edges of a bulk crystal in our DFT code, 2 runs (6 to 14 atoms): 4 to 18 s each on 16 vCPUs (AMD EPYC, Intel Xeon).", "HSE06 band edges of a bulk crystal in our DFT code, 2 runs (6 to 14 atoms): 5 to 19 s each on 16 vCPUs (AMD EPYC).", "r²SCAN+rVV10 relaxation of a slab in our DFT code, 3 runs (56 to 200 atoms): 89 to 1,337 s each on 16 vCPUs (AMD EPYC).", "r²SCAN+rVV10 single point of a slab in our DFT code, 3 runs (56 to 200 atoms): 21 to 256 s each on 16 vCPUs (AMD EPYC).", "r²SCAN+rVV10 single point of the table's slab in our DFT code (56 atoms): 56 s on 16 vCPUs (Intel Xeon).", "HSE06 band edges of Ba₃P₄, at listed points and over the zone, in our DFT code (14 atoms): 31 s on 16 vCPUs (AMD EPYC).", "HSE06 band edges of GeO₂, at listed points and over the zone, in our DFT code (6 atoms): 7 s on 16 vCPUs (AMD EPYC)."]}